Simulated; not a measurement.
{"formula": "Sc2Ir3In", "space_group": "P-3m1", "property": "orbital make-up of the electronic states", "method": {"name": "r²SCAN, with Löwdin's projections of the states", "program": "our DFT code", "known_error": "In our tests on 61 crystals, our DFT code and VASP agreed within 0.05 eV on a centre and 1 point on a share nine times in ten, but another choice of orbitals often changes a share by 10 to 60% of itself, and typically moves a centre by 0.1 eV, or by 0.3 for an early metal's d and 0.7 for a metal's p."}, "notes": ["Our DFT code projects the states on free atoms' orbitals, made orthogonal by Löwdin's method, and our own script averages over energy, so counts and shares are approximate.", "A shell's centre is the mean energy of the middle 80% of its filled states, over all its element's atoms, and its marks are the means around their 10% and 90% points. Its count includes its share of the bonds, so a formally empty shell has one too.", "Energies are from the Fermi level, and states are counted down to −12 eV, or −17 for Sc 3d, In 5s and In 5p. A shell may have gaps between its marks, so its centre is a mean and needn't be a level. Weight in a distant band can pull a mark far out, and the centre too.", "Densities of states are of both spins, and are converged to about 5%, except beside narrow peaks and in dips. Those at the Fermi level are averaged over about 0.1 eV, so beside a steep edge they take in its tail.", "The rest of the states lies in shells that aren't named, such as most elements' outer s, or in no orbital, as between the atoms. Most metals' empty p shells aren't projected on, so their neighbours' counts and shares take in part of that weight.", "The d shell of Sc is wide enough to take in part of the neighbours' states, so its weight in the filled states and at the Fermi level can be too high.", "These states are calculated without spin–orbit coupling, which would split In 5p and Ir 5d."], "structure": {"cell": {"a": 4.537, "c": 11.13}, "sites": [["Sc", "1a", 0, 0, 0], ["Sc", "1b", 0, 0, 0.5], ["Sc", "2d", "1/3", "2/3", 0.1702], ["Ir", "2c", 0, 0, 0.2464], ["Ir", "2d", "1/3", "2/3", 0.4177], ["Ir", "2d", "1/3", "2/3", 0.9197], ["In", "2d", "1/3", "2/3", 0.6671]], "relaxed_in": "r²SCAN", "starting_structure": "a guess, made by putting other elements into another crystal's structure, and relaxing or resizing it with learned potentials"}, "values": {"filled_shells": {"Sc 3d": {"electrons_per_atom": 1.9, "centre_eV": -3.04, "lower_mark_eV": -5.3, "upper_mark_eV": -0.9}, "Ir 5d": {"electrons_per_atom": 8.1, "centre_eV": -3.03, "lower_mark_eV": -4.7, "upper_mark_eV": -1.7}, "In 5s": {"electrons_per_atom": 1.1, "centre_eV": -7.14, "lower_mark_eV": -8.9, "upper_mark_eV": -2.2}, "In 5p": {"electrons_per_atom": 2.3, "centre_eV": -4.12, "lower_mark_eV": -6.4, "upper_mark_eV": -1.1}}, "states_at_the_fermi_level_per_eV_per_atom": 0.071, "mean_states_per_eV_per_atom_in_ranges_from_the_fermi_level": {"−1.5 to 0 eV": 0.34, "−0.3 to 0 eV": 0.066, "0 to 0.3 eV": 0.16, "0 to 1.5 eV": 0.53}, "shares_at_the_fermi_level_percent": {"Ir 5d": 49, "Sc 3d": 34, "In 5p": 7, "the rest": 10}, "states_at_the_fermi_level_per_eV_per_atom_of_its_element": {"Sc 3d": 0.073, "Ir 5d": 0.07, "In 5s": 0.002, "In 5p": 0.028}}, "ground_state": {"method": "r²SCAN", "program": "our DFT code", "energy_above_hull_meV_per_atom": 1, "magnetic_order": "none"}, "notes_on_the_results": {"notes": ["Within 1.5 eV of the Fermi level the density of states, per eV and atom and averaged over about 0.1 eV, is highest (0.90) at +0.45 eV. Within 1.5 eV of the Fermi level it is lowest (0.051) at −0.05 eV."]}, "run_times": {"this_property": ["Our DFT code, r²SCAN single point with density of states (12 atoms, 324 k-points, 1,734-point k-mesh for the density of states): 23 s on 16 vCPUs (AMD EPYC)."]}}